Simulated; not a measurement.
{"material": "P6/mmm NbAu₂(10-11) on P6₃mc AlN(10-10)", "family": "metals on semiconductors and insulators", "design": {"substrate": "AlN", "film": "NbAu2", "fit": 1}, "method": "One abrupt interface between two stoichiometric slabs in vacuum, at 0 K, with the film strained to the substrate. Indices are on the axes of each space group's standard setting. Each crystal was relaxed beforehand in r²SCAN+rVV10 in VASP. The learned potential PET-MAD ranked its faces and endings, and with D3 chose the arrangement, and but for magnetic metals and some other magnets set the film's thinning and inner displacements and each slab's far face, which DFT holds as they are. r²SCAN+rVV10 in our DFT code (PAW, 480 eV, dipole correction) relaxed up to 6 Å on each side of the interface, and the same atoms of each slab alone, for up to three pairs of endings. The values are those of the pair with the highest work of separation less the cost of its two cuts, which is the potential's less what the bare slabs gain in DFT. Band edges are those of the unstrained bulk crystals in HSE06, plus any spin–orbit shift from r²SCAN in VASP, lined up by the atoms' potentials in each slab's middle, and followed to the interface along any field there.", "check_against_measurements": {"summary": "The barriers were compared with published measurements on 249 pairs, whatever face was measured and with a pair's two barriers related by its measured gap, and were 0.45 eV off for electrons and 0.53 for holes (root mean square), with the largest misses on wide gaps. Their differences between two substrates under one metal beat predicting none, though for electrons only narrowly without the gaps of over 5 eV, but those between two metals on one substrate didn't: they were 0.44 eV off against 0.38, though 70% of those measured at 0.2 eV or more had the right sign. The works were compared with those of 62 pairs, mostly from liquid drops on ceramics or glass and then raised by 28% (the median by which the solid metals' calculated surface energies exceed their liquids' measured surface tensions), and were 0.76 J/m² too high on average, most of all on nitrides, SiC and diamond, and their differences were worse than predicting none (1.04 against 0.54 J/m²). The dipole is unchecked. Where two metals' barriers were calculated to differ by 0.65 eV or more, the measured difference was typically a third of that, so a ranking of metals is the calculation's, and may not hold in real contacts. The 25 electron barriers that were calculated at 0.6 eV or less, with 1.5 eV or more for holes, were 0.5 eV too low on average. About a fifth of the library was added after this comparison: most of its magnets, ordered alloys and semimetals, every crystal of over 24 atoms, and those with Pr, Nd or a noble gas. Eleven electron barriers with those metals, seven of them Cr's, were then 0.77 eV off, or 0.43 without Cr on BN, which was 2.2 eV too low. Three more were stopped unfinished.", "properties": {"electron barrier": {"bar": "missed, with an error in a change of substrate of 0.63 eV, against a bar of 0.40 and 1.31 for predicting no change", "least_change_taken_as_resolved": "0.65 eV"}, "hole barrier": {"bar": "missed, with an error in a change of substrate of 0.80 eV, against a bar of 0.40 and 1.71 for predicting no change", "least_change_taken_as_resolved": "0.8 eV"}}, "failed": {"a barrier's change between two metals on one substrate": "an error of 0.44 eV, against a bar of 0.40 and 0.38 for predicting no change", "work of separation": "an error in a change of 1.04 J/m², against a bar of 0.45 and 0.54 for predicting no change"}}, "known_limit": "Against measurements of liquid metals on crystals with a gap, this method's works of separation did worse than predicting no change. They are those of ideal, clean faces, and can be many times the measured ones, above all on diamond, SiC and nitrides.", "warnings": ["Nothing tests how far the two crystals would react in time, or whether this interface could be grown. Other faces, endings or oxygen contents can give very different values."], "substrate": {"formula": "AlN", "space_group": "P6_3mc", "lattice_lengths_A": [3.102, 3.102, 4.972], "face": "(10-10)", "cells_in_the_ending": 1, "outer_planes_before_relaxing": "AlN, AlN at 0.9 Å, AlN at 2.7 Å", "on_the_relaxed_bare_face": "each element's outermost atom lies at a depth of 0.0 Å for N and 0.2 Å for Al", "hse06_gap_eV": 5.64, "r2scan_rvv10_gap_without_spin_orbit_coupling_eV": 4.88, "spin_orbit_coupling_included": false, "bare_ionisation_energy_eV": 6.85, "bare_electron_affinity_eV": 1.21}, "film": {"formula": "NbAu2", "space_group": "P6/mmm", "lattice_lengths_A": [4.65, 4.65, 2.733], "face": "(10-11)", "cells_in_the_ending": 1, "outer_planes_before_relaxing": "Au, Nb at 0.4 Å, Au at 0.8 Å, Au at 2.3 Å", "on_the_relaxed_bare_face": "each element's outermost atom lies at a depth of 0.0 Å for Au and 0.5 Å for Nb", "note": "The lattice lengths are the unstrained crystal's, and the bare levels the strained film's.", "bare_work_function_eV": 4.73}, "fit": "4 cells of NbAu₂(10-11) on 6 of AlN(10-10), with [1-210] along [1-210], in 92.5 Å² and 240 atoms; the film is strained by +2.1% and +0.0% in the plane and −1.0% along its normal", "values": {"electron_barrier_eV": 2.91, "hole_barrier_eV": 2.74, "work_of_separation_J_per_m2": 2.73, "shortest_distance_across_A": 2.16, "interface_dipole_eV": 0.62}, "standard_errors": {}, "definitions": {"electron_barrier_eV": "The substrate's conduction edge less the Fermi level.", "hole_barrier_eV": "The Fermi level less the substrate's valence edge.", "work_of_separation_J_per_m2": "The energy to part the interface into two relaxed slabs, with the film still strained.", "shortest_distance_across_A": "The shortest distance between an atom of the substrate and one of the film.", "interface_dipole_eV": "How far joining raises the film's levels against the substrate's, from where a common vacuum level puts them."}, "search": ["the learned potential PET-MAD, with D3's dispersion, relaxed 32 placings, and has a work of separation of 2.95 J/m² for this one", "AlN ends, before relaxing and in one cell of its face, in AlN, AlN at 0.9 Å, AlN at 2.7 Å", "NbAu₂ ends, before relaxing and in one cell of its face, in Au, Nb at 0.4 Å, Au at 0.8 Å, Au at 2.3 Å"], "other_endings": [], "bonding": "shortest distance across 2.16 Å (Nb–N, the film's atom first); contacts within 1.17 times their covalent radii and 0.7 Å of both atoms' shortest: Nb–N 5.4 per nm² at 2.16–2.51 Å, Au–Al 10.8 per nm² at 2.46–2.95 Å, Nb–Al 3.2 per nm² at 3.05–3.16 Å", "structure": {"cell_A": [[9.305, 0.0, 0.0], [0.0, 9.944, 0.0], [0.0, 0.0, 44.8]], "symbols": "Al N Al N Al N Al N Al N Al N Al N Al N Al N Al N Al N Al N Al N Al N Al N Al N Al N Al N Al N Al N Al N Al N Al N Al N Al N Al N Al N Al N Al N Al N Al N Al N Al N Al N Al N Al N Al N Al N Al N Al N Al N Al N Al N Al N Al N Al N Al N Al N Al N Al N Al N Al N Al N Al N Al N Al N Al N Al N Al N Al N Al N Al N Al N Al N Al N Al N Al N Al N Al N Al N Al N Al N Al N Al N Al N Al N Al N Al N Al N Al N Al N Al N Al N Al N Au Nb Au Au Nb Au Au Nb Au Au Nb Au Au Nb Au Au Nb Au Au Nb Au Au Nb Au Au Nb Au Au Nb Au Au Nb Au Au Nb Au Au Nb Au Au Nb Au Au Nb Au Au Nb Au Au Nb Au Au Nb Au Au Nb Au Au Nb Au Au Nb Au Au Nb Au Au Nb Au Au Nb Au", "substrate_atoms": 168, "positions_from_the_learned_potential_A": [[3.1, 4.84, 7.28], [3.1, 3.09, 7.08], [1.55, 2.5, 7.85], [1.55, 0.6, 7.91], [1.55, 4.95, 9.76], [1.55, 3.06, 9.72], [9.3, 2.49, 10.61], [9.3, 0.59, 10.61], [3.1, 4.96, 12.4], [3.1, 3.07, 12.4], [1.55, 2.48, 13.3], [1.55, 0.58, 13.3], [1.55, 4.96, 15.09], [1.55, 3.07, 15.09], [0.0, 2.48, 15.99], [0.0, 0.58, 15.99], [3.1, 4.96, 17.78], [3.1, 3.07, 17.78], [1.55, 2.48, 18.67], [1.55, 0.58, 18.67], [1.55, 4.97, 20.45], [1.55, 3.06, 20.47], [9.29, 2.46, 21.32], [9.3, 0.57, 21.41], [3.11, 4.95, 23.12], [3.13, 3.06, 23.11], [1.55, 2.51, 23.93], [1.55, 0.66, 24.13], [3.1, 9.81, 7.28], [3.1, 8.06, 7.08], [1.55, 7.48, 7.85], [1.55, 5.58, 7.91], [1.55, 9.92, 9.76], [1.55, 8.04, 9.72], [9.3, 7.46, 10.61], [9.3, 5.56, 10.61], [3.1, 9.94, 12.4], [3.1, 8.04, 12.4], [1.55, 7.45, 13.3], [1.55, 5.55, 13.3], [1.55, 9.94, 15.09], [1.55, 8.04, 15.09], [0.0, 7.45, 15.99], [0.0, 5.55, 15.99], [3.1, 9.94, 17.78], [3.1, 8.04, 17.78], [1.55, 7.45, 18.67], [1.55, 5.55, 18.67], [1.55, 9.94, 20.47], [1.55, 8.05, 20.46], [0.01, 7.45, 21.33], [9.3, 5.56, 21.35], [3.13, 0.01, 23.22], [3.09, 8.06, 23.13], [1.55, 7.39, 24.0], [1.55, 5.53, 23.96], [6.2, 4.84, 7.28], [6.2, 3.09, 7.08], [4.65, 2.5, 7.85], [4.65, 0.6, 7.91], [4.65, 4.95, 9.76], [4.65, 3.06, 9.72], [3.1, 2.49, 10.61], [3.1, 0.59, 10.61], [6.2, 4.96, 12.4], [6.2, 3.07, 12.4], [4.65, 2.48, 13.3], [4.65, 0.58, 13.3], [4.65, 4.96, 15.09], [4.65, 3.07, 15.09], [3.1, 2.48, 15.99], [3.1, 0.58, 15.99], [6.2, 4.96, 17.78], [6.2, 3.07, 17.78], [4.65, 2.48, 18.67], [4.65, 0.58, 18.67], [4.66, 4.96, 20.46], [4.66, 3.07, 20.46], [3.11, 2.46, 21.32], [3.11, 0.57, 21.41], [6.21, 5.0, 23.23], [6.21, 3.11, 23.15], [4.65, 2.45, 24.02], [4.74, 0.58, 24.09], [6.2, 9.81, 7.28], [6.2, 8.06, 7.08], [4.65, 7.48, 7.85], [4.65, 5.58, 7.91], [4.65, 9.92, 9.76], [4.65, 8.04, 9.72], [3.1, 7.46, 10.61], [3.1, 5.56, 10.61], [6.2, 9.94, 12.4], [6.2, 8.04, 12.4], [4.65, 7.45, 13.3], [4.65, 5.55, 13.3], [4.65, 9.94, 15.09], [4.65, 8.04, 15.09], [3.1, 7.45, 15.99], [3.1, 5.55, 15.99], [6.2, 9.94, 17.78], [6.2, 8.04, 17.78], [4.65, 7.45, 18.67], [4.65, 5.55, 18.67], [4.65, 9.94, 20.45], [4.65, 8.04, 20.46], [3.1, 7.45, 21.33], [3.11, 5.56, 21.35], [6.2, 9.92, 23.1], [6.21, 8.03, 23.1], [4.66, 7.45, 23.95], [4.6, 5.59, 24.11], [9.3, 4.84, 7.28], [9.3, 3.09, 7.08], [7.75, 2.5, 7.85], [7.75, 0.6, 7.91], [7.75, 4.95, 9.76], [7.75, 3.06, 9.72], [6.2, 2.49, 10.61], [6.2, 0.59, 10.61], [9.3, 4.96, 12.4], [9.3, 3.07, 12.4], [7.75, 2.48, 13.3], [7.75, 0.58, 13.3], [7.75, 4.96, 15.09], [7.75, 3.07, 15.09], [6.2, 2.48, 15.99], [6.2, 0.58, 15.99], [9.3, 4.96, 17.78], [9.3, 3.07, 17.78], [7.75, 2.48, 18.67], [7.75, 0.58, 18.67], [7.75, 4.96, 20.46], [7.75, 3.07, 20.46], [6.2, 2.49, 21.33], [6.2, 0.59, 21.35], [0.0, 4.95, 23.12], [9.28, 3.06, 23.11], [7.76, 2.45, 24.02], [7.67, 0.58, 24.09], [9.3, 9.81, 7.28], [9.3, 8.06, 7.08], [7.75, 7.48, 7.85], [7.75, 5.58, 7.91], [7.75, 9.92, 9.76], [7.75, 8.04, 9.72], [6.2, 7.46, 10.61], [6.2, 5.56, 10.61], [9.3, 9.94, 12.4], [9.3, 8.04, 12.4], [7.75, 7.45, 13.3], [7.75, 5.55, 13.3], [7.75, 9.94, 15.09], [7.75, 8.04, 15.09], [6.2, 7.45, 15.99], [6.2, 5.55, 15.99], [9.3, 9.94, 17.78], [9.3, 8.04, 17.78], [7.75, 7.45, 18.67], [7.75, 5.55, 18.67], [7.76, 9.94, 20.45], [7.76, 8.04, 20.46], [6.2, 7.43, 21.3], [6.2, 5.55, 21.4], [9.28, 0.01, 23.22], [0.02, 8.06, 23.13], [7.75, 7.45, 23.96], [7.81, 5.59, 24.1], [8.51, 0.7, 37.72], [1.53, 8.78, 37.17], [8.51, 7.0, 37.18], [8.51, 9.09, 35.45], [1.53, 7.19, 35.16], [1.53, 0.33, 34.78], [8.51, 7.48, 33.23], [8.51, 0.57, 32.88], [1.53, 8.6, 32.51], [8.51, 5.89, 31.02], [8.5, 8.94, 30.65], [1.53, 6.99, 30.33], [1.54, 9.19, 28.83], [8.5, 7.27, 28.38], [8.55, 0.47, 28.09], [1.52, 7.62, 26.48], [3.96, 5.56, 26.21], [8.45, 8.8, 25.96], [6.19, 5.67, 37.72], [8.51, 3.81, 37.17], [6.19, 2.03, 37.18], [6.19, 4.11, 35.45], [8.51, 2.22, 35.16], [8.51, 5.3, 34.78], [6.19, 2.51, 33.23], [6.19, 5.54, 32.88], [8.51, 3.63, 32.51], [6.19, 0.91, 31.02], [6.19, 3.97, 30.65], [8.51, 2.03, 30.3], [8.53, 4.24, 28.79], [6.19, 2.21, 28.38], [6.19, 5.33, 28.01], [8.63, 2.6, 26.47], [1.54, 0.56, 26.26], [6.19, 3.54, 25.96], [3.86, 0.7, 37.72], [6.18, 8.78, 37.17], [3.86, 7.0, 37.18], [3.86, 9.09, 35.45], [6.18, 7.19, 35.16], [6.19, 0.33, 34.78], [3.86, 7.48, 33.23], [3.86, 0.57, 32.88], [6.19, 8.6, 32.51], [3.86, 5.89, 31.02], [3.87, 8.94, 30.66], [6.19, 7.0, 30.24], [6.19, 9.23, 28.72], [3.88, 7.27, 28.39], [3.83, 0.46, 28.08], [6.2, 7.48, 26.42], [8.42, 5.55, 26.21], [3.92, 8.76, 25.97], [1.54, 5.67, 37.72], [3.86, 3.81, 37.17], [1.53, 2.03, 37.18], [1.53, 4.11, 35.45], [3.86, 2.22, 35.16], [3.86, 5.3, 34.78], [1.53, 2.51, 33.23], [1.53, 5.54, 32.88], [3.86, 3.63, 32.51], [1.53, 0.91, 31.02], [1.53, 3.96, 30.66], [3.86, 2.03, 30.29], [3.85, 4.25, 28.79], [1.54, 2.37, 28.36], [1.54, 5.47, 28.11], [3.75, 2.6, 26.47], [6.19, 0.6, 26.08], [1.54, 4.03, 25.88]], "relaxed_positions_A": [[3.1, 4.84, 7.28], [3.1, 3.09, 7.08], [1.55, 2.5, 7.85], [1.55, 0.6, 7.91], [1.55, 4.95, 9.76], [1.55, 3.06, 9.72], [9.3, 2.49, 10.61], [9.3, 0.59, 10.61], [3.1, 4.96, 12.4], [3.1, 3.07, 12.4], [1.55, 2.48, 13.3], [1.55, 0.58, 13.3], [1.55, 4.96, 15.09], [1.55, 3.07, 15.09], [0.0, 2.48, 15.99], [0.0, 0.58, 15.99], [3.1, 4.96, 17.78], [3.1, 3.07, 17.78], [1.55, 2.48, 18.67], [1.55, 0.58, 18.67], [1.55, 4.97, 20.47], [1.55, 3.06, 20.46], [9.29, 2.47, 21.34], [9.3, 0.57, 21.4], [3.11, 4.95, 23.16], [3.14, 3.06, 23.11], [1.55, 2.52, 23.95], [1.55, 0.66, 24.14], [3.1, 9.81, 7.28], [3.1, 8.06, 7.08], [1.55, 7.48, 7.85], [1.55, 5.58, 7.91], [1.55, 9.92, 9.76], [1.55, 8.04, 9.72], [9.3, 7.46, 10.61], [9.3, 5.56, 10.61], [3.1, 9.94, 12.4], [3.1, 8.04, 12.4], [1.55, 7.45, 13.3], [1.55, 5.55, 13.3], [1.55, 9.94, 15.09], [1.55, 8.04, 15.09], [0.0, 7.45, 15.99], [0.0, 5.55, 15.99], [3.1, 9.94, 17.78], [3.1, 8.04, 17.78], [1.55, 7.45, 18.67], [1.55, 5.55, 18.67], [1.55, 9.94, 20.49], [1.55, 8.04, 20.45], [0.01, 7.45, 21.35], [9.29, 5.56, 21.36], [3.12, 0.01, 23.25], [3.08, 8.06, 23.13], [1.55, 7.39, 24.05], [1.55, 5.51, 23.97], [6.2, 4.84, 7.28], [6.2, 3.09, 7.08], [4.65, 2.5, 7.85], [4.65, 0.6, 7.91], [4.65, 4.95, 9.76], [4.65, 3.06, 9.72], [3.1, 2.49, 10.61], [3.1, 0.59, 10.61], [6.2, 4.96, 12.4], [6.2, 3.07, 12.4], [4.65, 2.48, 13.3], [4.65, 0.58, 13.3], [4.65, 4.96, 15.09], [4.65, 3.07, 15.09], [3.1, 2.48, 15.99], [3.1, 0.58, 15.99], [6.2, 4.96, 17.78], [6.2, 3.07, 17.78], [4.65, 2.48, 18.67], [4.65, 0.58, 18.67], [4.66, 4.96, 20.47], [4.66, 3.07, 20.45], [3.11, 2.46, 21.34], [3.1, 0.57, 21.4], [6.2, 5.0, 23.25], [6.2, 3.11, 23.14], [4.65, 2.46, 24.06], [4.73, 0.58, 24.08], [6.2, 9.81, 7.28], [6.2, 8.06, 7.08], [4.65, 7.48, 7.85], [4.65, 5.58, 7.91], [4.65, 9.92, 9.76], [4.65, 8.04, 9.72], [3.1, 7.46, 10.61], [3.1, 5.56, 10.61], [6.2, 9.94, 12.4], [6.2, 8.04, 12.4], [4.65, 7.45, 13.3], [4.65, 5.55, 13.3], [4.65, 9.94, 15.09], [4.65, 8.04, 15.09], [3.1, 7.45, 15.99], [3.1, 5.55, 15.99], [6.2, 9.94, 17.78], [6.2, 8.04, 17.78], [4.65, 7.45, 18.67], [4.65, 5.55, 18.67], [4.65, 9.94, 20.47], [4.65, 8.04, 20.46], [3.1, 7.45, 21.35], [3.11, 5.56, 21.36], [6.2, 9.92, 23.12], [6.2, 8.03, 23.1], [4.66, 7.47, 23.99], [4.6, 5.6, 24.11], [9.3, 4.84, 7.28], [9.3, 3.09, 7.08], [7.75, 2.5, 7.85], [7.75, 0.6, 7.91], [7.75, 4.95, 9.76], [7.75, 3.06, 9.72], [6.2, 2.49, 10.61], [6.2, 0.59, 10.61], [9.3, 4.96, 12.4], [9.3, 3.07, 12.4], [7.75, 2.48, 13.3], [7.75, 0.58, 13.3], [7.75, 4.96, 15.09], [7.75, 3.07, 15.09], [6.2, 2.48, 15.99], [6.2, 0.58, 15.99], [9.3, 4.96, 17.78], [9.3, 3.07, 17.78], [7.75, 2.48, 18.67], [7.75, 0.58, 18.67], [7.75, 4.96, 20.47], [7.75, 3.07, 20.45], [6.2, 2.49, 21.35], [6.2, 0.59, 21.34], [-0.01, 4.95, 23.16], [9.27, 3.06, 23.11], [7.75, 2.46, 24.06], [7.68, 0.58, 24.08], [9.3, 9.81, 7.28], [9.3, 8.06, 7.08], [7.75, 7.48, 7.85], [7.75, 5.58, 7.91], [7.75, 9.92, 9.76], [7.75, 8.04, 9.72], [6.2, 7.46, 10.61], [6.2, 5.56, 10.61], [9.3, 9.94, 12.4], [9.3, 8.04, 12.4], [7.75, 7.45, 13.3], [7.75, 5.55, 13.3], [7.75, 9.94, 15.09], [7.75, 8.04, 15.09], [6.2, 7.45, 15.99], [6.2, 5.55, 15.99], [9.3, 9.94, 17.78], [9.3, 8.04, 17.78], [7.75, 7.45, 18.67], [7.75, 5.55, 18.67], [7.76, 9.94, 20.47], [7.76, 8.04, 20.46], [6.2, 7.43, 21.33], [6.2, 5.55, 21.4], [9.29, 0.01, 23.25], [0.02, 8.06, 23.13], [7.75, 7.47, 23.99], [7.8, 5.61, 24.12], [8.52, 0.71, 37.76], [1.54, 8.78, 37.21], [8.52, 7.0, 37.22], [8.52, 9.09, 35.5], [1.54, 7.19, 35.2], [1.54, 0.33, 34.82], [8.52, 7.48, 33.27], [8.52, 0.57, 32.93], [1.54, 8.61, 32.55], [8.52, 5.89, 31.06], [8.51, 9.01, 30.75], [1.54, 7.02, 30.35], [1.54, 9.21, 28.84], [8.49, 7.32, 28.44], [8.54, 0.46, 28.12], [1.53, 7.56, 26.53], [3.95, 5.63, 26.24], [8.5, 8.78, 25.99], [6.19, 5.68, 37.76], [8.51, 3.81, 37.21], [6.19, 2.03, 37.22], [6.19, 4.12, 35.5], [8.51, 2.22, 35.2], [8.52, 5.3, 34.82], [6.19, 2.51, 33.27], [6.19, 5.55, 32.93], [8.52, 3.63, 32.55], [6.19, 0.92, 31.06], [6.19, 4.02, 30.73], [8.51, 2.05, 30.32], [8.51, 4.26, 28.82], [6.19, 2.24, 28.41], [6.19, 5.37, 28.04], [8.61, 2.61, 26.52], [1.54, 0.65, 26.3], [6.19, 3.61, 25.98], [3.87, 0.71, 37.76], [6.19, 8.78, 37.21], [3.86, 7.0, 37.22], [3.86, 9.09, 35.5], [6.19, 7.19, 35.2], [6.19, 0.33, 34.82], [3.86, 7.48, 33.27], [3.86, 0.57, 32.93], [6.19, 8.61, 32.55], [3.86, 5.89, 31.06], [3.87, 9.01, 30.75], [6.19, 7.01, 30.28], [6.19, 9.25, 28.78], [3.89, 7.32, 28.45], [3.84, 0.46, 28.11], [6.19, 7.55, 26.49], [8.44, 5.63, 26.25], [3.88, 8.77, 25.99], [1.54, 5.68, 37.76], [3.86, 3.81, 37.21], [1.54, 2.03, 37.22], [1.54, 4.12, 35.5], [3.86, 2.22, 35.2], [3.86, 5.3, 34.82], [1.54, 2.51, 33.27], [1.54, 5.55, 32.93], [3.86, 3.63, 32.55], [1.54, 0.92, 31.06], [1.54, 4.03, 30.76], [3.86, 2.05, 30.32], [3.87, 4.26, 28.82], [1.54, 2.42, 28.41], [1.54, 5.44, 28.16], [3.77, 2.61, 26.52], [6.19, 0.63, 26.1], [1.54, 4.03, 25.89]], "largest_force_eV_per_A": 0.077}, "run_times": ["structure search with the learned potential PET-MAD and D3 (240 atoms): 552 s on 16 vCPUs (AMD EPYC).", "r²SCAN+rVV10 potentials and edges of a bulk crystal in our DFT code (4 atoms): 4 s on 16 vCPUs (AMD EPYC).", "HSE06 band edges of a bulk crystal in our DFT code (4 atoms): 8 s on 16 vCPUs (Intel Xeon).", "r²SCAN+rVV10 relaxation of a slab in our DFT code, 3 runs (72 to 240 atoms): 65 to 860 s each on 16 vCPUs (AMD EPYC, Intel Xeon).", "r²SCAN+rVV10 single point of a slab in our DFT code (240 atoms): 279 s on 60 vCPUs (AMD EPYC).", "r²SCAN+rVV10 single point of a slab in our DFT code, 2 runs (72 to 168 atoms): 109 to 157 s each on 16 vCPUs (AMD EPYC)."]}